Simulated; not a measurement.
{"material": "Pbam Ti₉Se₂(010) on P2₁3 RuGe(100)", "family": "metals on semiconductors and insulators", "design": {"substrate": "RuGe", "film": "Ti9Se2", "fit": 1}, "method": "One abrupt interface between two stoichiometric slabs in vacuum, at 0 K, with the film strained to the substrate. Indices are on the axes of each space group's standard setting. Each crystal was relaxed beforehand in r²SCAN+rVV10 in VASP. The learned potential PET-MAD ranked its faces and endings, and with D3 chose the arrangement, and but for magnetic metals and some other magnets set the film's thinning and inner displacements and each slab's far face, which DFT holds as they are. r²SCAN+rVV10 in our DFT code (PAW, 480 eV, dipole correction) relaxed up to 6 Å on each side of the interface, and the same atoms of each slab alone, for up to three pairs of endings. The values are those of the pair with the highest work of separation less the cost of its two cuts, which is the potential's less what the bare slabs gain in DFT. Band edges are those of the unstrained bulk crystals in HSE06, plus any spin–orbit shift from r²SCAN in VASP, lined up by the atoms' potentials in each slab's middle, and followed to the interface along any field there.", "check_against_measurements": {"summary": "The barriers were compared with published measurements on 249 pairs, whatever face was measured and with a pair's two barriers related by its measured gap, and were 0.45 eV off for electrons and 0.53 for holes (root mean square), with the largest misses on wide gaps. Their differences between two substrates under one metal beat predicting none, though for electrons only narrowly without the gaps of over 5 eV, but those between two metals on one substrate didn't: they were 0.44 eV off against 0.38, though 70% of those measured at 0.2 eV or more had the right sign. The works were compared with those of 62 pairs, mostly from liquid drops on ceramics or glass and then raised by 28% (the median by which the solid metals' calculated surface energies exceed their liquids' measured surface tensions), and were 0.76 J/m² too high on average, most of all on nitrides, SiC and diamond, and their differences were worse than predicting none (1.04 against 0.54 J/m²). The dipole is unchecked. Where two metals' barriers were calculated to differ by 0.65 eV or more, the measured difference was typically a third of that, so a ranking of metals is the calculation's, and may not hold in real contacts. The 25 electron barriers that were calculated at 0.6 eV or less, with 1.5 eV or more for holes, were 0.5 eV too low on average. About a fifth of the library was added after this comparison: most of its magnets, ordered alloys and semimetals, every crystal of over 24 atoms, and those with Pr, Nd or a noble gas. Eleven electron barriers with those metals, seven of them Cr's, were then 0.77 eV off, or 0.43 without Cr on BN, which was 2.2 eV too low. Three more were stopped unfinished.", "properties": {"electron barrier": {"bar": "missed, with an error in a change of substrate of 0.63 eV, against a bar of 0.40 and 1.31 for predicting no change", "least_change_taken_as_resolved": "0.65 eV"}, "hole barrier": {"bar": "missed, with an error in a change of substrate of 0.80 eV, against a bar of 0.40 and 1.71 for predicting no change", "least_change_taken_as_resolved": "0.8 eV"}}, "failed": {"a barrier's change between two metals on one substrate": "an error of 0.44 eV, against a bar of 0.40 and 0.38 for predicting no change", "work of separation": "an error in a change of 1.04 J/m², against a bar of 0.45 and 0.54 for predicting no change"}}, "known_limit": "Against measurements of liquid metals on crystals with a gap, this method's works of separation did worse than predicting no change. They are those of ideal, clean faces, and can be many times the measured ones, above all on diamond, SiC and nitrides.", "warnings": ["Nothing tests how far the two crystals would react in time, or whether this interface could be grown. Other faces, endings or oxygen contents can give very different values."], "caution": "Some of these results are doubtful; see the notes after them.", "substrate": {"formula": "RuGe", "space_group": "P2_13", "lattice_lengths_A": [4.843, 4.843, 4.843], "face": "(100)", "cells_in_the_ending": 1, "outer_planes_before_relaxing": "RuGe, RuGe at 1.1 Å, RuGe at 2.5 Å", "on_the_relaxed_bare_face": "each element's outermost atom lies at a depth of 0.0 Å for Ge and 0.1 Å for Ru", "hse06_gap_eV": 0.55, "r2scan_rvv10_gap_without_spin_orbit_coupling_eV": 0.19, "spin_orbit_coupling_included": true, "bare_ionisation_energy_eV": 4.89, "bare_electron_affinity_eV": 4.34}, "film": {"formula": "Ti9Se2", "space_group": "Pbam", "lattice_lengths_A": [6.796, 15.381, 3.469], "face": "(010)", "cells_in_the_ending": 1, "outer_planes_before_relaxing": "TiSe, Ti at 1.1 Å, Ti at 2.0 Å, Ti at 2.4 Å", "on_the_relaxed_bare_face": "each element's outermost atom lies at a depth of 0.0 Å for Se and 0.2 Å for Ti", "note": "The lattice lengths are the unstrained crystal's, and the bare levels the strained film's.", "bare_work_function_eV": 4.03}, "fit": "2 cells of Ti₉Se₂(010) on 2 of RuGe(100), with [001] along [011], in 46.9 Å² and 124 atoms; the film is strained by +0.8% and −1.3% in the plane and +0.4% along its normal", "values": {"electron_barrier_eV": 0.35, "hole_barrier_eV": 0.2, "work_of_separation_J_per_m2": 2.94, "shortest_distance_across_A": 2.37, "interface_dipole_eV": -0.66}, "standard_errors": {"electron_barrier_eV": 0.2, "hole_barrier_eV": 0.2, "interface_dipole_eV": 0.2}, "definitions": {"electron_barrier_eV": "The substrate's conduction edge less the Fermi level.", "hole_barrier_eV": "The Fermi level less the substrate's valence edge.", "work_of_separation_J_per_m2": "The energy to part the interface into two relaxed slabs, with the film still strained.", "shortest_distance_across_A": "The shortest distance between an atom of the substrate and one of the film.", "interface_dipole_eV": "How far joining raises the film's levels against the substrate's, from where a common vacuum level puts them.", "standard_errors": "Rough allowances for tied endings, a field in a slab, charge in r²SCAN's bands or a semimetal's gap on the k-mesh. They aren't statistical, and leave out the method's own error."}, "search": ["the learned potential PET-MAD, with D3's dispersion, relaxed 64 placings, and has a work of separation of 3.23 J/m² for this one", "RuGe ends, before relaxing and in one cell of its face, in RuGe, RuGe at 1.1 Å, RuGe at 2.5 Å", "Ti₉Se₂ ends, before relaxing and in one cell of its face, in TiSe, Ti at 1.1 Å, Ti at 2.0 Å, Ti at 2.4 Å"], "other_endings": [], "bonding": "shortest distance across 2.37 Å (Se–Ru, the film's atom first); contacts within 1.17 times their covalent radii and 0.7 Å of both atoms' shortest: Se–Ru 2.1 per nm² at 2.37 Å, Ti–Ru 8.5 per nm² at 2.40–3.29 Å, Ti–Ge 12.8 per nm² at 2.70–3.17 Å", "structure": {"cell_A": [[4.843, 4.843, 0.0], [-4.843, 4.843, 0.0], [0.0, 0.0, 51.2]], "symbols": "Ru Ge Ge Ru Ru Ge Ge Ru Ru Ge Ge Ru Ru Ge Ge Ru Ru Ge Ge Ru Ru Ge Ge Ru Ru Ge Ge Ru Ru Ge Ge Ru Ru Ge Ge Ru Ru Ge Ge Ru Ru Ge Ge Ru Ru Ge Ge Ru Ru Ge Ge Ru Ru Ge Ge Ru Ru Ge Ge Ru Ru Ge Ge Ru Ru Ge Ge Ru Ru Ge Ge Ru Ru Ge Ge Ru Ru Ge Ge Ru Ti Se Ti Ti Ti Ti Ti Ti Ti Se Ti Ti Se Ti Ti Ti Ti Ti Ti Ti Se Ti Ti Se Ti Ti Ti Ti Ti Ti Ti Se Ti Ti Se Ti Ti Ti Ti Ti Ti Ti Se Ti", "substrate_atoms": 80, "positions_from_the_learned_potential_A": [[-3.27, 5.58, 6.6], [0.85, 3.15, 6.5], [-0.85, 5.59, 7.23], [-1.67, 7.95, 7.49], [0.63, 4.19, 8.81], [1.65, 1.68, 8.89], [3.21, 4.06, 9.75], [-0.61, 6.65, 9.91], [-3.04, 5.48, 11.14], [0.79, 3.21, 11.33], [-0.79, 5.63, 12.17], [3.04, 3.04, 12.34], [0.62, 4.22, 13.58], [1.63, 1.63, 13.75], [3.21, 4.05, 14.59], [-0.62, 6.64, 14.76], [-3.04, 5.46, 16.0], [0.79, 3.21, 16.17], [-0.79, 5.63, 17.01], [3.04, 3.04, 17.18], [0.62, 4.22, 18.42], [1.63, 1.63, 18.59], [3.21, 4.05, 19.43], [-0.62, 6.64, 19.6], [-3.04, 5.46, 20.84], [0.79, 3.21, 21.01], [-0.79, 5.63, 21.85], [3.04, 3.04, 22.02], [0.62, 4.22, 23.26], [1.63, 1.63, 23.44], [3.21, 4.06, 24.26], [-0.62, 6.62, 24.43], [-3.07, 5.43, 25.73], [0.77, 3.24, 25.83], [-0.77, 5.57, 26.67], [-1.78, 7.87, 26.73], [0.66, 4.22, 28.1], [1.66, 1.67, 28.27], [3.12, 4.22, 28.8], [-0.74, 6.66, 29.27], [1.58, 5.58, 6.6], [0.85, 7.99, 6.5], [3.99, 5.59, 7.23], [-1.67, 3.1, 7.49], [0.63, 9.04, 8.81], [1.65, 6.52, 8.89], [-1.63, 4.06, 9.75], [-0.61, 1.8, 9.91], [1.81, 5.48, 11.14], [0.79, 8.06, 11.33], [-0.79, 0.79, 12.17], [-1.8, 3.04, 12.34], [0.62, 9.06, 13.58], [1.63, 6.47, 13.75], [-1.63, 4.05, 14.59], [-0.62, 1.8, 14.76], [1.8, 5.46, 16.0], [0.79, 8.06, 16.17], [-0.79, 0.79, 17.01], [-1.8, 3.04, 17.18], [0.62, 9.06, 18.42], [1.63, 6.47, 18.59], [-1.63, 4.05, 19.43], [-0.62, 1.8, 19.6], [1.8, 5.46, 20.84], [0.79, 8.06, 21.01], [-0.79, 0.79, 21.85], [-1.8, 3.04, 22.02], [0.62, 9.06, 23.26], [1.63, 6.47, 23.44], [-1.66, 4.06, 24.28], [-0.62, 1.82, 24.45], [1.83, 5.47, 25.68], [0.77, 8.01, 25.91], [-0.71, 0.76, 26.67], [-1.81, 3.06, 26.87], [-4.07, 4.15, 28.28], [1.61, 6.52, 28.46], [-1.6, 4.14, 29.21], [-0.76, 1.69, 29.04], [-0.79, 3.47, 44.55], [-3.41, 3.67, 44.7], [-0.46, 0.72, 43.85], [-2.64, 5.32, 42.87], [-2.25, 2.51, 42.51], [0.33, 2.34, 41.78], [-4.4, 4.65, 40.8], [-1.6, 4.28, 40.48], [-1.37, 1.64, 39.57], [-3.23, 3.49, 38.67], [-3.45, 6.11, 38.48], [-1.03, 3.7, 37.24], [-0.81, 1.06, 37.05], [-3.79, 4.05, 36.15], [0.82, 1.85, 35.3], [-2.0, 2.24, 34.93], [-2.01, 4.67, 33.65], [-4.55, 4.86, 33.38], [-0.15, 2.87, 32.97], [-2.73, 2.95, 31.36], [-0.84, 1.15, 31.34], [-3.13, 5.77, 30.85], [1.64, 5.89, 44.55], [-0.99, 6.09, 44.7], [1.96, 3.14, 43.85], [-0.22, 7.74, 42.87], [0.17, 4.93, 42.51], [2.75, 4.77, 41.78], [-1.97, 7.07, 40.8], [0.82, 6.71, 40.48], [1.05, 4.06, 39.57], [-0.81, 5.91, 38.67], [-1.03, 8.54, 38.48], [1.39, 6.12, 37.24], [1.61, 3.49, 37.05], [-1.37, 6.47, 36.15], [3.25, 4.27, 35.28], [0.42, 4.68, 34.95], [0.4, 7.1, 33.65], [-2.2, 7.24, 33.4], [2.25, 5.23, 32.94], [-0.34, 5.38, 31.38], [1.55, 3.53, 31.21], [-0.69, 8.21, 31.1]], "relaxed_positions_A": [[-3.27, 5.58, 6.6], [0.85, 3.15, 6.5], [-0.85, 5.59, 7.23], [-1.67, 7.95, 7.49], [0.63, 4.19, 8.81], [1.65, 1.68, 8.89], [3.21, 4.06, 9.75], [-0.61, 6.65, 9.91], [-3.04, 5.48, 11.14], [0.79, 3.21, 11.33], [-0.79, 5.63, 12.17], [3.04, 3.04, 12.34], [0.62, 4.22, 13.58], [1.63, 1.63, 13.75], [3.21, 4.05, 14.59], [-0.62, 6.64, 14.76], [-3.04, 5.46, 16.0], [0.79, 3.21, 16.17], [-0.79, 5.63, 17.01], [3.04, 3.04, 17.18], [0.62, 4.22, 18.42], [1.63, 1.63, 18.59], [3.21, 4.05, 19.43], [-0.62, 6.64, 19.6], [-3.04, 5.46, 20.84], [0.79, 3.21, 21.01], [-0.79, 5.63, 21.85], [3.04, 3.04, 22.02], [0.62, 4.22, 23.26], [1.63, 1.63, 23.44], [3.21, 4.06, 24.27], [-0.62, 6.63, 24.42], [-3.07, 5.45, 25.69], [0.76, 3.25, 25.84], [-0.79, 5.61, 26.68], [-1.82, 7.88, 26.73], [0.69, 4.27, 28.08], [1.64, 1.69, 28.3], [3.12, 4.24, 28.86], [-0.74, 6.69, 29.23], [1.58, 5.58, 6.6], [0.85, 7.99, 6.5], [3.99, 5.59, 7.23], [-1.67, 3.1, 7.49], [0.63, 9.04, 8.81], [1.65, 6.52, 8.89], [-1.63, 4.06, 9.75], [-0.61, 1.8, 9.91], [1.81, 5.48, 11.14], [0.79, 8.06, 11.33], [-0.79, 0.79, 12.17], [-1.8, 3.04, 12.34], [0.62, 9.06, 13.58], [1.63, 6.47, 13.75], [-1.63, 4.05, 14.59], [-0.62, 1.8, 14.76], [1.8, 5.46, 16.0], [0.79, 8.06, 16.17], [-0.79, 0.79, 17.01], [-1.8, 3.04, 17.18], [0.62, 9.06, 18.42], [1.63, 6.47, 18.59], [-1.63, 4.05, 19.43], [-0.62, 1.8, 19.6], [1.8, 5.46, 20.84], [0.79, 8.06, 21.01], [-0.79, 0.79, 21.85], [-1.8, 3.04, 22.02], [0.62, 9.06, 23.26], [1.63, 6.47, 23.44], [-1.65, 4.05, 24.28], [-0.62, 1.81, 24.43], [1.82, 5.49, 25.66], [0.77, 8.02, 25.91], [-0.75, 0.79, 26.69], [-1.81, 3.07, 26.84], [-4.12, 4.19, 28.19], [1.64, 6.56, 28.52], [-1.62, 4.15, 29.15], [-0.74, 1.74, 29.11], [-0.73, 3.47, 44.6], [-3.36, 3.67, 44.75], [-0.41, 0.72, 43.9], [-2.59, 5.33, 42.92], [-2.19, 2.52, 42.56], [0.39, 2.35, 41.83], [-4.34, 4.65, 40.85], [-1.55, 4.29, 40.53], [-1.32, 1.64, 39.62], [-3.18, 3.49, 38.72], [-3.4, 6.12, 38.53], [-0.98, 3.71, 37.29], [-0.75, 1.07, 37.1], [-3.74, 4.06, 36.2], [0.9, 1.84, 35.32], [-1.97, 2.27, 34.94], [-1.91, 4.67, 33.66], [-4.47, 4.8, 33.44], [-0.07, 2.85, 33.02], [-2.59, 2.95, 31.37], [-0.77, 1.1, 31.39], [-3.06, 5.73, 30.89], [1.69, 5.89, 44.6], [-0.93, 6.1, 44.75], [2.02, 3.14, 43.9], [-0.16, 7.75, 42.92], [0.23, 4.94, 42.56], [2.81, 4.77, 41.83], [-1.92, 7.08, 40.85], [0.87, 6.71, 40.53], [1.1, 4.06, 39.62], [-0.75, 5.91, 38.72], [-0.98, 8.54, 38.53], [1.44, 6.13, 37.29], [1.67, 3.49, 37.1], [-1.32, 6.48, 36.2], [3.32, 4.27, 35.3], [0.46, 4.68, 34.99], [0.46, 7.06, 33.7], [-2.11, 7.23, 33.46], [2.28, 5.22, 32.98], [-0.25, 5.3, 31.25], [1.65, 3.49, 31.27], [-0.6, 8.16, 31.13]], "largest_force_eV_per_A": 0.058}, "notes_on_the_results": {"warnings": ["Alone, the slab of RuGe has states deep in its gap, as a face that isn't fully reconstructed does. Its bare levels, the dipole and the work may therefore be far from a real surface's, and so may the line-up where the crystals hardly bond.", "The Fermi level has reached r²SCAN's own valence band, whose carriers hold it back, so the barriers are less sure. The edges are read just behind the relaxed atoms."]}, "run_times": ["structure search with the learned potential PET-MAD and D3 (124 atoms): 390 s on 16 vCPUs (AMD EPYC).", "r²SCAN+rVV10 potentials and edges of a bulk crystal in our DFT code (8 atoms): 8 s on 16 vCPUs (AMD EPYC).", "HSE06 band edges of a bulk crystal in our DFT code (8 atoms): 30 s on 16 vCPUs (Intel Xeon).", "r²SCAN+rVV10 relaxation of a slab in our DFT code, 3 runs (44 to 124 atoms): 79 to 513 s each on 16 vCPUs (Intel Xeon).", "r²SCAN+rVV10 single point of a slab in our DFT code (124 atoms): 363 s on 60 vCPUs (AMD EPYC).", "r²SCAN+rVV10 single point of a slab in our DFT code, 2 runs (44 to 80 atoms): 143 to 221 s each on 16 vCPUs (AMD EPYC, Intel Xeon)."]}